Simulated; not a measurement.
{"subject": "a clean grain boundary", "material": "RuAl (CsCl type)", "boundary": "Σ29 (423)[11-2] symmetric tilt boundary", "method": "Plane-wave PAW DFT in our DFT code, at 0 K, without vibrations or spin–orbit coupling. The cell is a periodic bicrystal of 88 atoms, with two equivalent boundaries about 12 Å apart. r²SCAN relaxed its atoms (to 0.01 eV/Å, from a shaken start in place of the program's test for saddles) and its third vector, with the other two held at r²SCAN's bulk lattice. The boundary's energy is the bicrystal's excess over the perfect crystal, on the same k-points in the plane. The work of separation is the energy to part one boundary into two faces in the same repeat, so it has no plastic work and no larger reconstruction. The faces are as the cut leaves them, and may keep part of the boundary. r²SCAN relaxed the faces on a coarser mesh, and their energy is on the bicrystal's. The values in PBEsol and RPBE are single points on r²SCAN's structures, scaled evenly to each method's own bulk volume. The bicrystal's mesh has 72 k-points, a Gaussian smearing of 0.15 eV is extrapolated to none, and the smooth cutoff's middle is 450 eV in r²SCAN, 450 eV in PBEsol and 450 eV in RPBE. The search for lower electronic states was on for these energies.", "search": "Potentials only proposed the structures. 399 trials, many with annealing, varied the grains' slide and the boundary's number of atoms, in repeats of up to 2 coincidence cells, at the crystal's own composition. Most ran on the learned potential NEP89, and the learned potential PET-MAD ranked the best. The first two searches, which were independent, ended on the same energy. r²SCAN relaxed 4 candidates, and this is the lowest that ended soundly, or the simplest within 0.003 J/m² plus 0.7% of it. The cut is the weakest that the potential found among 88 flat and wavy ones, with the two weakest compared in r²SCAN.", "lab_check": "Our energies of conducting compounds' boundaries have no lab check, as we found no usable measurement.", "our_tests": "These are of samples from all our crystals. Of 62 boundaries searched again, about three times as long and from other seeds, 4 fell by 3 to 5% in energy and no other by over 1%. In 30, grains 1.7 times as thick changed the energy by 1.3% on average (at most 6.5%), and the excess volume by 0.03 Å (10% of its mean). Relaxing 13 again, with no symmetry and the program's own tolerances and test for saddles, left 12 within 0.5%, while one grain of the other transformed. On six, VASP's r²SCAN was within 3% of our DFT code's in the work of separation, and in the energy within 4%, or 0.003 J/m² for a twin of 0.02.", "doubts": ["Its work of separation is an upper bound, as a larger repeat or a further search may find a weaker cut."], "geometry": {"relation": "The upper grain is the lower one turned by 180° about the boundary's normal.", "disorientation_deg": 46.4, "lower_grain's_directions": {"x": "[11-2]", "y": "[-7 11 2]"}, "r²SCAN_lattice_constants_A": [2.983, 2.983, 2.983], "in_series": ["symmetric tilt about [11-2], at 149.6° (the tilt angle, which is 0° on (1-10))"]}, "boundary_energy_J_m2": {"r²SCAN": 1.526, "PBEsol": 1.511, "RPBE": 1.352}, "work_of_separation_J_m2": {"r²SCAN": 4.03, "PBEsol": 4.36, "RPBE": 3.45}, "agreement": "The methods agree on the sign of the boundary's energy, and span 11% of r²SCAN's value. The methods agree on the sign of the work of separation, and span 23% of r²SCAN's value.", "r²SCAN_form": {"about": "A bond joins unlike atoms within 3.23 Å, so any between like atoms go uncounted. An atom is disturbed if its nearest shells, of twelve or more atoms, lie, as a root mean square, over a tenth of the shortest bond from their places in either grain. A hole's radius is the distance from its middle to the nearest nucleus. Counts are for one boundary.", "excess_volume_A3_per_A2": 0.27, "repeat_in_coincidence_cells": 1, "repeat's_area_A2": 47.9, "the_boundary's_plane_is": "a mirror", "disturbed_atoms_per_nm2": 39.6, "net_bonds_missing_per_nm2": 8.3, "bonds_cut_in_separation_per_nm2": 29.2, "shortest_distances_A": {"bicrystal": {"Al–Al": 2.69, "Al–Ru": 2.32, "Ru–Ru": 2.46}, "bulk": {"Al–Al": 2.98, "Al–Ru": 2.58, "Ru–Ru": 2.98}}, "roomiest_hole's_radius_A": {"bicrystal": 2.06, "bulk": 1.67}}, "r²SCAN_sites": {"about": "The 12 most disturbed of the boundary's unlike sites, and then the bulk's.", "columns": ["element", "height_over_the_boundary_A", "in_each_repeat", "bonds", "shortest_bond_A", "mean_bond_A", "voronoi_volume_A3", "bader_charge_e"], "rows": [["Al", 0.0, 1, 6, 2.32, 2.49, 12.7, 2.03], ["Al", 0.0, 1, 10, 2.53, 2.82, 16.1, 1.81], ["Al", 0.0, 1, 8, 2.53, 2.64, 14.3, 1.99], ["Ru", 0.0, 1, 7, 2.52, 2.57, 13.5, -2.2], ["Ru", 0.0, 1, 9, 2.53, 2.71, 14.9, -2.02], ["Ru", 1.23, 2, 7, 2.54, 2.65, 13.5, -1.52], ["Ru", 1.35, 2, 7, 2.56, 2.61, 14.0, -1.81], ["Al", 1.36, 2, 7, 2.48, 2.6, 13.6, 1.99], ["Al", 1.76, 2, 7, 2.48, 2.61, 14.4, 2.0], ["Al", 2.46, 2, 8, 2.44, 2.55, 13.0, 2.11], ["Ru", 2.19, 2, 8, 2.32, 2.61, 13.5, -2.25], ["Ru", 2.96, 2, 8, 2.6, 2.71, 14.3, -1.46], ["Ru", "bulk", null, 8, 2.58, 2.58, 13.3, -2.12], ["Al", "bulk", null, 8, 2.58, 2.58, 13.3, 2.12]]}, "r²SCAN_other_forms": [{"repeat_in_coincidence_cells": 1, "boundary_energy_J_m2": 1.56, "excess_volume_A3_per_A2": 0.25}, {"repeat_in_coincidence_cells": 2, "boundary_energy_J_m2": 1.591, "excess_volume_A3_per_A2": 0.32}], "r²SCAN_structure": {"about": "The relaxed bicrystal, in Cartesian Å. One boundary lies at z = 12.46, and the other at about 0.", "cell": [[7.307, 0.0, 0.0], [1.218, 6.558, 0.0], [0.0, 0.0, 24.915]], "atoms": ["Al 7.25 4.70 0.00", "Al 3.60 2.70 0.00", "Al 0.13 0.68 0.00", "Ru 4.89 0.50 0.00", "Ru 2.52 4.99 0.00", "Ru 6.11 2.78 1.23", "Ru 2.38 0.85 1.35", "Al 4.89 5.20 1.36", "Al 1.35 3.22 1.76", "Ru 7.36 5.46 2.19", "Al 4.73 1.04 2.46", "Ru 3.70 3.37 2.53", "Al 2.49 5.62 2.82", "Ru 7.30 1.36 2.96", "Al 6.11 3.68 3.61", "Ru 4.84 5.87 3.78", "Al 2.41 1.58 3.95", "Ru 1.25 3.85 4.27", "Al 7.30 6.13 4.64", "Ru 4.87 1.81 4.85", "Al 3.66 4.05 5.11", "Ru 2.43 6.32 5.35", "Al 7.31 2.02 5.62", "Ru 6.11 4.30 6.02", "Al 3.65 0.00 6.23", "Ru 2.42 2.25 6.44", "Al 1.22 4.53 6.83", "Ru 6.10 0.24 7.11", "Al 4.87 2.51 7.35", "Ru 3.65 4.75 7.61", "Al 1.22 0.43 7.82", "Ru 7.28 2.71 8.19", "Al 6.11 4.97 8.51", "Ru 3.68 0.69 8.68", "Al 2.42 2.88 8.85", "Ru 1.22 5.20 9.50", "Al 6.03 0.94 9.64", "Ru 4.82 3.19 9.93", "Al 3.79 5.52 10.00", "Ru 1.17 1.10 10.27", "Al 7.18 3.34 10.70", "Al 3.64 1.36 11.10", "Ru 6.15 5.71 11.10", "Ru 2.41 3.78 11.23", "Al 1.27 1.86 12.46", "Al 4.93 3.86 12.46", "Al 8.39 5.88 12.46", "Ru 3.64 6.05 12.46", "Ru 6.01 1.57 12.46", "Ru 2.41 3.78 13.69", "Ru 6.15 5.71 13.81", "Al 3.64 1.36 13.82", "Al 7.18 3.34 14.21", "Ru 1.17 1.10 14.65", "Al 3.79 5.52 14.92", "Ru 4.82 3.19 14.99", "Al 6.03 0.94 15.27", "Ru 1.22 5.20 15.42", "Al 2.42 2.88 16.07", "Ru 3.68 0.69 16.24", "Al 6.11 4.97 16.41", "Ru 7.28 2.71 16.73", "Al 1.22 0.43 17.10", "Ru 3.65 4.75 17.31", "Al 4.87 2.51 17.56", "Ru 6.10 0.24 17.80", "Al 1.22 4.53 18.08", "Ru 2.42 2.25 18.47", "Al 3.65 0.00 18.69", "Ru 6.11 4.30 18.90", "Al 7.31 2.02 19.29", "Ru 2.43 6.32 19.57", "Al 3.66 4.05 19.81", "Ru 4.87 1.81 20.06", "Al 7.30 6.13 20.28", "Ru 1.25 3.85 20.64", "Al 2.41 1.58 20.97", "Ru 4.84 5.87 21.13", "Al 6.11 3.68 21.30", "Ru 7.30 1.36 21.95", "Al 2.49 5.62 22.10", "Ru 3.70 3.37 22.39", "Al 4.73 1.04 22.45", "Ru 7.36 5.46 22.73", "Al 1.35 3.22 23.16", "Al 4.89 5.20 23.56", "Ru 2.38 0.85 23.56", "Ru 6.11 2.78 23.69"]}, "notes_on_the_results": {"doubts": ["In r²SCAN, PBEsol and RPBE the cleaved cell is spin-polarised."]}, "run_times": ["search for the boundary's low forms, on the learned potential NEP89 (in LAMMPS) and the learned potential PET-MAD, 2 runs: 296 to 340 s each on 16 vCPUs (AMD EPYC, Intel Xeon).", "r²SCAN relaxation of the bulk, in our DFT code (2 atoms): 21 s on 16 vCPUs (AMD EPYC).", "r²SCAN relaxation of one form of the boundary, with single points of it and of the perfect crystal, in our DFT code, 3 runs (88 atoms): 286 to 630 s each on 16 vCPUs (AMD EPYC, Intel Xeon).", "r²SCAN relaxation of one form of the boundary, with single points of it and of the perfect crystal, in our DFT code (172 atoms): 324 s on 32 vCPUs (AMD EPYC).", "r²SCAN single points of the bicrystal and the perfect crystal, in our DFT code, 2 runs (88 atoms): 482 to 605 s each on 16 vCPUs (AMD EPYC, Intel Xeon).", "search for the weakest cut, on the learned potential PET-MAD (88 atoms): 83 s on 16 vCPUs (AMD EPYC).", "r²SCAN relaxation and single point of the cleaved cell, in our DFT code, 2 runs (88 atoms): 1,766 to 2,470 s each on 32 vCPUs (AMD EPYC).", "PBEsol relaxation of the bulk, in our DFT code (2 atoms): 11 s on 16 vCPUs (AMD EPYC).", "PBEsol single points of the bicrystal and the perfect crystal, in our DFT code (88 atoms): 249 s on 16 vCPUs (AMD EPYC).", "PBEsol single point of the cleaved cell, in our DFT code (88 atoms): 188 s on 32 vCPUs (AMD EPYC).", "RPBE relaxation of the bulk, in our DFT code (2 atoms): 16 s on 16 vCPUs (AMD EPYC).", "RPBE single points of the bicrystal and the perfect crystal, in our DFT code (88 atoms): 214 s on 16 vCPUs (AMD EPYC).", "RPBE single point of the cleaved cell, in our DFT code (88 atoms): 247 s on 32 vCPUs (AMD EPYC).", "r²SCAN single points of the bicrystal and the perfect crystal, in our DFT code (172 atoms): 3,356 s on 32 vCPUs (AMD EPYC)."]}